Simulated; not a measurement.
{"material": "amorphous Si₆₃Al₂₉Mg₈ oxide", "family": "silicate, aluminate and oxynitride glasses", "design": {"Al": 29, "Mg": 8, "Sr": 0, "La": 0, "Y": 0, "Sc": 0, "Ta": 0, "Ti": 0, "nitrogen": 0}, "nominal_atomic_percent": {"Si": 22.7, "Al": 10.45, "Mg": 2.88, "O": 63.96}, "method": "One small cell of this glass, which a learned potential quenched from the melt. r²SCAN in the DFT code relaxed the atoms without spin, in a cell whose volume the potential had set, and HSE06 was run on the result. A gap lies between a cell's highest filled and lowest empty levels at Γ, so tail and defect states count. The formation energy is from the elements' crystals and O₂ and N₂ molecules, with no correction. The quench is many orders of magnitude faster than any real melt's, and the glass has no hydrogen or pores, so a deposited film may be denser or lighter. This composition may crystallise or unmix when it is really melted.", "check_against_measurements": "None of these values has been checked against measurements.", "atoms_in_the_cell": {"Al": 8, "Mg": 3, "O": 51, "Si": 18}, "shows_crystalline_order": false, "formation_energy_ev_per_atom": -2.962, "r2scan_gap_ev": 4.381, "hse06_gap_ev": 5.513, "relaxation": {"converged": true, "steps": 6, "energy_change_ev": -0.073, "largest_force_left_ev_per_angstrom": 0.025}, "structure_from_the_learned_potential": {"cubic_cell_side_angstrom": 10.372, "positions_angstrom": {"Al": [[3.978, 4.954, 7.085], [1.005, 1.824, 6.201], [3.792, 7.241, 9.389], [9.9, 4.441, 7.351], [6.775, 6.852, 3.968], [7.821, 10.262, 3.828], [2.75, 9.882, 0.941], [6.676, 0.058, 6.776]], "Mg": [[1.132, 0.298, 3.615], [3.561, 8.67, 3.273], [8.264, 2.323, 6.494]], "O": [[2.602, 8.399, 10.223], [10.349, 8.764, 0.221], [5.005, 0.337, 6.463], [7.723, 5.804, 2.983], [6.897, 8.85, 7.34], [5.354, 7.864, 9.221], [9.088, 3.418, 3.492], [7.742, 8.372, 3.869], [8.606, 0.338, 10.065], [7.835, 2.846, 9.881], [9.527, 8.325, 5.75], [0.808, 5.52, 6.808], [8.248, 4.334, 6.63], [2.327, 3.588, 0.484], [0.03, 2.544, 10.138], [9.569, 4.717, 9.001], [5.653, 4.534, 7.055], [4.739, 1.939, 2.208], [10.165, 2.727, 7.001], [4.917, 3.793, 0.404], [2.609, 6.677, 3.404], [0.961, 4.715, 3.207], [9.814, 9.43, 8.129], [0.888, 2.291, 4.527], [6.076, 0.93, 0.075], [9.012, 4.429, 1.162], [6.769, 0.283, 2.568], [7.241, 6.324, 8.122], [3.619, 5.247, 5.387], [7.949, 8.232, 9.665], [5.009, 7.029, 3.695], [7.612, 0.678, 5.39], [4.429, 9.801, 1.575], [3.518, 5.888, 0.011], [6.735, 3.521, 2.326], [1.453, 8.189, 6.88], [6.888, 6.33, 5.564], [1.944, 9.389, 2.381], [3.213, 6.573, 7.747], [2.14, 0.943, 0.211], [1.051, 6.594, 1.283], [3.135, 10.158, 4.602], [0.832, 2.207, 2.153], [9.594, 9.883, 3.593], [0.58, 0.14, 6.014], [3.43, 4.024, 8.469], [7.245, 1.257, 7.959], [0.955, 6.845, 9.057], [4.312, 4.528, 2.927], [2.726, 1.723, 6.505], [10.323, 7.185, 3.551]], "Si": [[3.929, 5.773, 3.915], [0.149, 9.15, 6.723], [5.545, 0.633, 1.604], [9.395, 8.335, 4.149], [1.379, 2.294, 0.587], [1.105, 6.29, 2.85], [1.112, 7.627, 0.07], [7.406, 1.329, 9.597], [5.158, 3.497, 1.972], [9.165, 9.274, 9.61], [9.22, 3.664, 10.122], [6.812, 7.823, 8.559], [8.112, 4.341, 2.506], [3.617, 0.608, 5.85], [1.554, 6.716, 7.559], [3.541, 4.32, 10.046], [6.986, 5.38, 6.826], [0.338, 3.232, 3.345]]}}, "structure_relaxed_by_dft": {"cubic_cell_side_angstrom": 10.372, "positions_angstrom": {"Al": [[3.977, 4.951, 7.104], [1.001, 1.83, 6.188], [3.809, 7.232, 9.405], [9.901, 4.462, 7.338], [6.772, 6.833, 3.981], [7.825, 10.262, 3.862], [2.748, 9.88, 0.935], [6.675, 0.047, 6.793]], "Mg": [[1.124, 0.312, 3.577], [3.559, 8.669, 3.268], [8.252, 2.324, 6.556]], "O": [[2.604, 8.398, 10.223], [10.358, 8.791, 0.217], [5.015, 0.331, 6.389], [7.712, 5.772, 2.995], [6.899, 8.831, 7.313], [5.364, 7.86, 9.214], [9.079, 3.401, 3.487], [7.752, 8.352, 3.9], [8.609, 0.359, 10.085], [7.846, 2.868, 9.853], [9.545, 8.314, 5.758], [0.812, 5.546, 6.803], [8.238, 4.332, 6.635], [2.314, 3.591, 0.505], [0.04, 2.545, 10.1], [9.58, 4.734, 8.994], [5.646, 4.528, 7.144], [4.722, 1.948, 2.222], [10.172, 2.741, 6.993], [4.897, 3.78, 0.382], [2.615, 6.657, 3.398], [0.95, 4.701, 3.175], [9.796, 9.464, 8.124], [0.894, 2.28, 4.501], [6.088, 0.952, 0.12], [9.053, 4.411, 1.166], [6.732, 0.273, 2.629], [7.277, 6.33, 8.119], [3.662, 5.243, 5.388], [7.95, 8.255, 9.661], [5.006, 7.057, 3.69], [7.637, 0.68, 5.427], [4.422, 9.811, 1.584], [3.517, 5.882, 0.02], [6.754, 3.485, 2.254], [1.461, 8.213, 6.905], [6.816, 6.281, 5.566], [1.941, 9.381, 2.369], [3.216, 6.578, 7.764], [2.152, 0.942, 0.203], [1.042, 6.6, 1.28], [3.1, 10.175, 4.576], [0.814, 2.177, 2.134], [9.595, 9.874, 3.605], [0.585, 0.144, 6.003], [3.356, 4.029, 8.466], [7.212, 1.243, 7.989], [0.938, 6.849, 9.056], [4.385, 4.551, 2.927], [2.733, 1.729, 6.483], [10.337, 7.177, 3.561]], "Si": [[3.955, 5.776, 3.915], [0.151, 9.159, 6.729], [5.533, 0.639, 1.632], [9.402, 8.328, 4.156], [1.377, 2.289, 0.574], [1.111, 6.276, 2.845], [1.108, 7.639, 0.065], [7.402, 1.346, 9.62], [5.166, 3.496, 1.944], [9.165, 9.298, 9.611], [9.236, 3.674, 10.104], [6.83, 7.817, 8.554], [8.113, 4.324, 2.484], [3.61, 0.611, 5.817], [1.567, 6.73, 7.568], [3.517, 4.312, 10.043], [6.973, 5.368, 6.851], [0.324, 3.213, 3.315]]}}, "run_times": ["a learned potential's quench at 7 K/ps in LAMMPS, 4 melts to a run, 4 runs (400 to 402 atoms): 2,722 to 4,129 s each on 4 vCPUs (AMD EPYC, Intel Xeon).", "a learned potential's quench of 6 small cells in LAMMPS (78 atoms): 237 s on 4 vCPUs (AMD EPYC).", "r²SCAN relaxation, 6 runs (78 to 80 atoms): 17 to 96 s each on 16 vCPUs (AMD EPYC, Intel Xeon).", "r²SCAN single point, 6 runs (78 to 80 atoms): 8 to 22 s each on 16 vCPUs (Intel Xeon).", "HSE06 single point, 6 runs (78 to 80 atoms): 12 to 68 s each on 16 vCPUs (AMD EPYC, Intel Xeon)."]}